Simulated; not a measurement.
{"subject": "Segregation of N to the Σ9 (114)[1-10] symmetric tilt boundary of Mo (bcc)", "series": ["Guests at the Σ9 (114)[1-10] symmetric tilt boundary of Mo (bcc), in which the guest changes", "N at the grain boundaries of Mo (bcc), in which the boundary changes", "N at the Σ9 (114)[1-10] symmetric tilt boundary of bcc metals, in which the host changes"], "method": "Plane-wave PAW r²SCAN, at a cutoff of 510 eV, with no spin–orbit coupling, zero-point energy or entropy. The periodic cell has 144 sites and one guest for every 0.84 nm² of the boundary, 8.9 Å from its images. Its size is fixed, and its second boundary, whose atoms are held, is 13.6 Å away. The learned potential PET-MAD proposed forms at the boundary from 68 starts. r²SCAN relaxed 8 of those forms, mostly the likeliest to be lowest. The perfect crystal, in a cell of 128 sites, was searched likewise. The starts had the guest both on sites and in holes, and an atom that it replaces goes to the perfect crystal. A guest beside a vacancy wasn't tried, and a large one may lie lower there. Relaxations ran to 0.015 eV/Å, looser than the program's default, on 5 k-points with a Gaussian smearing of 0.25 eV. Each energy is a single point on 24 k-points, at a smearing of 0.15 eV, with a search for lower electronic states, extrapolated to no smearing. In those the program solves a few k-points and interpolates to the rest, which isn't its default, and the search's trials take a coarser mesh. The other cells' meshes are about as dense. The other methods are such single points on r²SCAN's lowest structures, scaled to their own volume of Mo: PBEsol (480 eV, lengths × 0.9932) and RPBE (480 eV, lengths × 1.008). Neighbours are an element's atoms up to 1.25 times as far as its nearest. A segregation energy is a form's energy less that of the guest's lowest form in the perfect crystal, so a negative one means that the boundary binds it. Whether the guest would dissolve or precipitate isn't tested.", "known_errors": "In our tests on 14 cases in metals, twice the area moved the lowest segregation energy by 0.04 eV on average (6% of the mean size, and at most 0.20 eV), and the change in the work of separation by 0.05 eV on average (5% of the mean size, and at most 0.39 eV). Harder searches on other potentials found a form over 0.05 eV lower, in the bulk or at the boundary, in none of 40 random cases, and on the faces in 1 of 40.", "lab_check": "This sort missed its lab check, of segregation energies in metals. Differences between guests' enthalpies in one metal were off by 0.43 eV, or 139% of their measured size. The median of three of our higher-energy boundaries stood for a polycrystal. Ours is the lowest site's energy at 0 K, while a measurement is made hot, and averages over many sites.", "clean_boundary": {"method": "r²SCAN", "crystal": "bcc", "sigma": 9, "disorientation_deg": 38.94, "energy_J_m2": 2.092, "excess_volume_A": 0.28, "work_of_separation_J_m2": 4.62, "roomiest_hole_radius_A": 2.16, "roomiest_hole_radius_in_the_bulk_A": 1.76, "repeat_in_coincidence_cells": 1, "found_by": "A search of 4,079 trials on interatomic potentials, ranked by the learned PET-MAD, varied the grains' slide, the boundary's number of atoms and its repeat, at the crystal's composition. r²SCAN relaxed the lowest candidates, and this is the lowest of those that ended soundly, or the simplest that ties with it."}, "in_the_perfect_crystal": [{"form": "interstitial", "r²SCAN": {"nearest_site_of_the_clean_cell_A": 1.58, "guest_to_neighbours_A": {"Mo": [1.93, 1.93, 2.19, 2.19, 2.19, 2.19]}, "guest_Voronoi_volume_A3": 9.2, "largest_move_of_the_host_A": 0.35, "guest_Bader_charge_e": -1.54}}, {"form": "in place of Mo", "r²SCAN": {"site_without_the_guest": {"neighbours": "14 Mo at a mean 2.91 Å", "Voronoi_volume_A3": 15.6}, "guest_off_that_site_A": 1.37, "guest_to_neighbours_A": {"Mo": [2.03, 2.12, 2.12, 2.12, 2.12]}, "guest_Voronoi_volume_A3": 12.8, "largest_move_of_the_host_A": 0.25, "guest_Bader_charge_e": -1.41, "above_the_lowest_eV": 1.05}}], "at_the_boundary": [{"form": "interstitial, on the plane", "such_places_per_nm2": 4.75, "r²SCAN": {"nearest_site_of_the_clean_cell_A": 2.08, "guest_to_neighbours_A": {"Mo": [2.16, 2.16, 2.2, 2.21, 2.22, 2.3, 2.33]}, "guest_Voronoi_volume_A3": 9.9, "largest_move_of_the_host_A": 0.21, "guest_Bader_charge_e": -1.51, "segregation_energy_eV": -2.25}}, {"form": "interstitial, 1.8 Å from the plane", "such_places_per_nm2": 4.75, "r²SCAN": {"nearest_site_of_the_clean_cell_A": 1.57, "guest_to_neighbours_A": {"Mo": [2.05, 2.07, 2.16, 2.19, 2.19, 2.19]}, "guest_Voronoi_volume_A3": 10.0, "largest_move_of_the_host_A": 0.49, "guest_Bader_charge_e": -1.53, "segregation_energy_eV": -1.8}}, {"form": "interstitial, 1.6 Å from the plane", "such_places_per_nm2": 4.75, "r²SCAN": {"nearest_site_of_the_clean_cell_A": 1.86, "guest_to_neighbours_A": {"Mo": [2.05, 2.07, 2.15, 2.18, 2.19, 2.19]}, "guest_Voronoi_volume_A3": 9.9, "largest_move_of_the_host_A": 0.43, "guest_Bader_charge_e": -1.53, "segregation_energy_eV": -1.8}}, {"form": "interstitial, 0.9 Å from the plane", "such_places_per_nm2": 9.5, "r²SCAN": {"nearest_site_of_the_clean_cell_A": 1.71, "guest_to_neighbours_A": {"Mo": [2.03, 2.03, 2.06, 2.07, 2.13]}, "guest_Voronoi_volume_A3": 11.1, "largest_move_of_the_host_A": 0.34, "guest_Bader_charge_e": -1.45, "segregation_energy_eV": -1.75}}, {"form": "interstitial, 1.1 Å from the plane", "such_places_per_nm2": 9.5, "r²SCAN": {"nearest_site_of_the_clean_cell_A": 1.51, "guest_to_neighbours_A": {"Mo": [2.03, 2.04, 2.07, 2.08, 2.12]}, "guest_Voronoi_volume_A3": 11.1, "largest_move_of_the_host_A": 0.68, "guest_Bader_charge_e": -1.45, "segregation_energy_eV": -1.74}}, {"form": "interstitial, 1.2 Å from the plane", "such_places_per_nm2": 9.5, "r²SCAN": {"nearest_site_of_the_clean_cell_A": 1.76, "guest_to_neighbours_A": {"Mo": [2.01, 2.03, 2.03, 2.17, 2.2]}, "guest_Voronoi_volume_A3": 10.8, "largest_move_of_the_host_A": 0.26, "guest_Bader_charge_e": -1.43, "segregation_energy_eV": -1.18}}], "lowest_form": {"segregation_energy_eV": {"r²SCAN": -2.25, "PBEsol": -2.26, "RPBE": -2.02}, "agreement": "The methods agree on the sign. In r²SCAN, PBEsol and RPBE the boundary binds the guest. They span 0.24 eV, or 11% of the largest."}, "cohesion": {"method": "The cell is parted at the weakest cut that was found for the clean boundary (others may be as weak) by 13 Å of vacuum, with a dipole correction, and relaxed. The change in the work of separation is the guest's energy on the faces less that in its lowest form at the boundary (Rice and Wang's measure), so a positive one strengthens it and a negative one embrittles it. This is ideal brittle parting, with no plasticity, and it matters only as far as the guest gathers there. r²SCAN relaxed 5 of the potential's forms on the faces.", "lab_check": "This sort passed its lab check, of the sign of a guest's effect on cohesion in metals. Most of those measurements are loose, and the size of the change is unchecked.", "with_the_guest_in_its_lowest_form_on_or_just_under_either_face": {"form": "added, 0.5 Å beyond the outermost plane of a face", "r²SCAN": {"guest_to_neighbours_A": {"Mo": [2.01, 2.11, 2.11, 2.15]}, "largest_move_of_the_host_A": 0.24, "guest_Bader_charge_e": -1.39, "change_in_work_function_eV": 0.02, "segregation_energy_eV": -2.93}, "change_in_work_of_separation_eV_per_guest": {"r²SCAN": -0.67, "PBEsol": -0.51, "RPBE": -0.78}, "at_this_coverage": {"r²SCAN": {"J_m2": -0.13, "percent_of_the_clean_work": -2.8}}, "agreement": "The methods agree on the sign. In r²SCAN, PBEsol and RPBE it lowers the work of separation of the boundary. They span 0.27 eV, or 35% of the largest."}, "with_the_guest_left_where_that_cut_finds_it": {"form": "added, in the outermost plane of a face", "r²SCAN": {"guest_to_neighbours_A": {"Mo": [2.1, 2.14, 2.14, 2.15, 2.26]}, "largest_move_of_the_host_A": 0.19, "guest_Bader_charge_e": -1.42, "change_in_work_function_eV": -0.03, "segregation_energy_eV": -2.27}, "change_in_work_of_separation_eV_per_guest": {"r²SCAN": -0.02, "PBEsol": -0.01, "RPBE": -0.14}, "at_this_coverage": {"r²SCAN": {"J_m2": 0.0, "percent_of_the_clean_work": -0.1}}, "agreement": "In RPBE it lowers the work of this parting, which isn't the easiest. In r²SCAN and PBEsol the value is within 0.05 eV of zero. They span 0.13 eV, or 93% of the largest."}}, "structure": {"about": "The lowest form at the boundary, relaxed in r²SCAN, in Å, from the guest outwards. The boundary is normal to z.", "cell": [[8.912, 0.0, 0.0], [0.0, 9.452, 0.0], [0.0, 0.0, 27.294]], "atoms": "N 0.00 0.00 0.00; Mo 2.15 0.08 0.03; Mo -2.16 0.08 0.03; Mo 0.00 0.65 2.10; Mo 0.00 0.69 -2.10; Mo 0.00 2.22 0.00; Mo 0.00 -1.87 -1.34; Mo 0.00 -1.91 1.34; Mo -2.28 -2.54 -0.01; Mo 2.28 -2.54 -0.01; Mo -2.23 -1.36 -2.77; Mo 2.23 -1.36 -2.77; Mo 2.23 -1.41 2.77; Mo -2.23 -1.41 2.77; Mo 2.23 2.79 1.38; Mo -2.23 2.79 1.37; Mo 2.23 2.84 -1.36; Mo -2.23 2.84 -1.36; Mo -2.23 1.19 3.48; Mo 2.22 1.19 3.48; Mo 2.23 1.25 -3.47; Mo -2.22 1.25 -3.47; Mo 0.00 3.32 2.76; Mo 0.00 -0.84 -4.26; Mo 0.00 3.38 -2.75; Mo 0.00 -0.90 4.26; Mo 0.00 -4.55 0.11; Mo 0.00 -3.50 -3.46; Mo 4.46 0.63 2.06; Mo -4.45 0.67 -2.06; Mo 0.00 -3.55 3.46; Mo -4.45 2.19 0.00; Mo -4.45 -1.89 -1.37; Mo -4.46 -1.92 1.38; Mo -2.22 -4.06 -2.04; Mo 2.22 -4.06 -2.04; Mo 2.22 -4.11 2.02; Mo -2.22 -4.11 2.02; Mo 0.00 1.72 4.99; Mo 0.00 1.79 -4.97; Mo -2.23 3.84 4.26; Mo 2.23 3.84 4.26; Mo 2.23 -0.31 -5.73; Mo -2.23 -0.31 -5.73; Mo -2.23 -0.39 5.73; Mo 2.23 -0.39 5.73; Mo 2.23 3.90 -4.25; Mo -2.23 3.90 -4.25; Mo 2.23 -2.94 -4.97; Mo -2.23 -2.94 -4.97; Mo 4.46 3.31 2.77; Mo 4.46 -0.82 -4.25; Mo -2.23 -3.01 4.97; Mo 2.23 -3.01 4.97; Mo -4.46 3.37 -2.75; Mo -4.46 -0.89 4.26; Mo 4.45 -4.60 0.07; Mo -4.46 -3.49 -3.46; Mo 4.46 -3.54 3.46; Mo 0.00 -2.43 -6.43; Mo 4.46 1.72 4.98; Mo 0.00 -2.50 6.44; Mo -4.46 1.79 -4.97; Mo -2.23 2.23 6.44; Mo 2.23 2.23 6.44; Mo 2.23 2.30 -6.43; Mo 0.00 4.34 5.73; Mo -2.23 2.30 -6.43; Mo 0.00 0.22 -7.22; Mo 0.00 4.42 -5.72; Mo 0.00 0.14 7.24; Mo -4.46 -2.43 -6.43; Mo -4.46 -2.50 6.43; Mo 0.00 2.76 7.94; Mo 0.00 2.84 -7.94; Mo -4.46 4.34 5.73; Mo -2.23 -1.89 -7.93; Mo 2.23 -1.89 -7.93; Mo 2.23 -1.97 7.94; Mo -2.23 -1.97 7.94; Mo -4.45 0.22 -7.22; Mo 4.46 4.41 -5.72; Mo -4.45 0.14 7.24; Mo -2.23 -4.51 -7.22; Mo 2.23 -4.51 -7.22; Mo -2.23 -4.58 7.23; Mo 2.23 -4.58 7.23; Mo -2.23 0.65 8.69; Mo 2.23 0.65 8.69; Mo -2.23 0.74 -8.70; Mo 2.23 0.74 -8.70; Mo 0.00 -1.38 -9.40; Mo -4.45 2.75 7.94; Mo 0.00 -1.47 9.41; Mo -4.45 2.84 -7.94; Mo 0.00 -3.98 -8.70; Mo 0.00 -4.08 8.69; Mo -2.23 3.25 9.41; Mo 2.23 3.25 9.41; Mo -2.23 3.35 -9.40; Mo 2.23 3.35 -9.40; Mo 0.00 1.18 10.20; Mo 0.00 1.28 -10.19; Mo -4.45 -1.38 -9.40; Mo -4.45 -1.47 9.41; Mo -4.45 -3.98 -8.70; Mo -4.45 -4.08 8.69; Mo -2.23 -3.45 -10.19; Mo 2.23 -3.45 -10.19; Mo -2.23 -3.54 10.20; Mo 2.23 -3.54 10.20; Mo -2.23 -0.85 -10.88; Mo 2.23 -0.85 -10.88; Mo -2.23 -0.94 10.91; Mo 2.23 -0.94 10.91; Mo -4.45 1.18 10.20; Mo -4.45 1.28 -10.19; Mo 0.00 3.78 10.91; Mo 0.00 3.88 -10.89; Mo -2.23 1.75 11.61; Mo 2.23 1.75 11.61; Mo 0.00 -2.97 11.61; Mo 0.00 -2.88 -11.66; Mo -2.23 1.85 -11.66; Mo 2.23 1.85 -11.66; Mo 0.00 -0.31 -12.28; Mo 0.00 -0.42 12.29; Mo -4.45 3.78 10.91; Mo -4.45 3.88 -10.88; Mo -4.45 -2.97 11.61; Mo -4.45 -2.88 -11.66; Mo -4.45 -0.31 -12.28; Mo -4.45 -0.42 12.29; Mo -2.23 4.30 12.29; Mo 2.23 4.30 12.29; Mo -2.23 4.42 -12.28; Mo 2.23 4.42 -12.28; Mo 0.00 2.29 -13.44; Mo -2.23 0.20 13.63; Mo 2.23 0.20 13.63; Mo -2.23 -2.43 -13.44; Mo 2.23 -2.43 -13.44; Mo -4.45 2.29 -13.44; Mo 0.00 -4.53 13.63; Mo -4.45 -4.53 13.63"}, "run_times": ["relaxations with the learned potential PET-MAD, which propose the guest's sites, 3 runs (128 to 144 atoms): 62 to 222 s each on 16 vCPUs (AMD EPYC).", "r²SCAN relaxation, 3 runs (128 to 129 atoms): 151 to 304 s each on 8 vCPUs (AMD EPYC).", "r²SCAN single point, with a search for lower electronic states, in the DFT code, 11 runs (128 to 145 atoms): 35 to 140 s each on one H200.", "PBEsol stresses of the perfect crystal, for its lattice, in the DFT code (1 atoms): 5 s on 16 vCPUs (AMD EPYC).", "PBEsol single point, with a search for lower electronic states, in the DFT code, 2 runs (128 to 129 atoms): 269 to 284 s each on 16 vCPUs (AMD EPYC).", "RPBE stresses of the perfect crystal, for its lattice, in the DFT code (1 atoms): 4 s on 16 vCPUs (AMD EPYC).", "RPBE single point, with a search for lower electronic states, in the DFT code, 2 runs (128 to 129 atoms): 164 to 181 s each on 16 vCPUs (AMD EPYC).", "r²SCAN relaxation, in which at least one calculation stopped for want of memory, 12 runs: 379 to 747 s each on 8 vCPUs (AMD EPYC).", "r²SCAN relaxation, 16 runs (144 to 145 atoms): 16 to 29 s each on one H200.", "r²SCAN relaxation, 3 runs (144 to 145 atoms): 20 to 25 s each on one H100.", "r²SCAN single point, with a search for lower electronic states, in the DFT code, 2 runs (145 atoms): 51 to 61 s each on one H100.", "PBEsol single point, with a search for lower electronic states, in the DFT code (145 atoms): 37 s on one H200.", "PBEsol single point, with a search for lower electronic states, in the DFT code (144 atoms): 36 s on one H100.", "RPBE single point, with a search for lower electronic states, in the DFT code (145 atoms): 36 s on one H200.", "RPBE single point, with a search for lower electronic states, in the DFT code (144 atoms): 38 s on one H100.", "PBEsol single point, with a search for lower electronic states, in the DFT code, in which at least one calculation stopped for want of memory, 3 runs (144 to 145 atoms): 696 to 746 s each on 16 vCPUs (AMD EPYC).", "PBEsol single point, with a search for lower electronic states, in the DFT code, 3 runs (144 to 145 atoms): 465 to 532 s each on 32 vCPUs (AMD EPYC).", "RPBE single point, with a search for lower electronic states, in the DFT code, in which at least one calculation stopped for want of memory, 3 runs (144 to 145 atoms): 718 to 899 s each on 16 vCPUs (AMD EPYC).", "RPBE single point, with a search for lower electronic states, in the DFT code, 3 runs (144 to 145 atoms): 502 to 555 s each on 32 vCPUs (AMD EPYC)."]}